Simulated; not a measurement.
{"formula": "Hf3Rh4Ag", "space_group": "R-3m", "property": "plasma frequency and Fermi velocity", "method": {"name": "r²SCAN", "program": "The DFT code and BoltzTraP2 26.3.1", "known_error": "In our tests on 28 metals, its plasma frequencies missed the measured ones by 13% in the median and were mostly too high, most of all in the magnets Fe and FeSn, at 1.7 and 2.6 times the measured."}, "notes": ["BoltzTraP2 interpolated the bands from 396 irreducible k-points. The sums over the Fermi surface are at 300 K, without spin–orbit coupling. The plasma frequency is Drude's, unscreened. All electrons are taken to have one mean free path λ, which isn't calculated. Correlations that make electrons heavier are left out."], "values": {"plasma_frequency_eV": 3.99, "rms_fermi_velocity_1e5_m_per_s": 3.85, "resistivity_times_mean_free_path_1e-16_ohm_m2": 13.4, "lowest_plasma_frequency_eV": 3.63, "highest_plasma_frequency_eV": 4.16, "resistivity_times_mean_free_path_along_best_axis_1e-16_ohm_m2": 12.6, "resistivity_times_mean_free_path_along_worst_axis_1e-16_ohm_m2": 15.5}, "structure": {"cell": {"a": 4.551, "c": 22.216}, "sites": [["Hf", "3a", 0, 0, 0], ["Hf", "6c", 0, 0, 0.2425], ["Rh", "6c", 0, 0, 0.1182], ["Rh", "6c", 0, 0, 0.3702], ["Ag", "3b", 0, 0, 0.5]], "relaxed_in": "r²SCAN", "starting_structure": "a guess, made by putting other elements into another crystal's structure, and relaxing or resizing it with learned potentials"}, "ground_state": {"method": "r²SCAN", "program": "dft", "energy_above_hull_meV_per_atom": 22, "magnetic_order": "none"}, "notes_on_the_results": {"notes": ["The plasma frequency is 4.16 eV in the ab plane and 3.63 along c, with a root mean square of 3.99. On their own k-mesh, these sums have 0.68 states per eV and atom at the Fermi level.", "The resistivity times λ is 12.6 × 10⁻¹⁶ Ω m² in the ab plane and 15.5 along c, with a harmonic mean of 13.4."]}, "run_times": {"this_property": ["r²SCAN single point with band energies (8 atoms, 392 k-points, bands at 58 k-points): 15 s on 4 vCPUs (AMD EPYC).", "r²SCAN single point with band energies, 4 runs (8 atoms, 392 k-points): from 11 s (bands at 169 k-points) to 14 s (bands at 396 k-points) on 16 vCPUs (AMD EPYC), summing to 48 s.", "BoltzTraP2, band interpolation and Boltzmann transport, 3 runs (8 atoms, 4 bands): from 6 s (58 irreducible k-points) to 8 s (169 irreducible k-points) on 4 vCPUs (Intel Xeon), summing to 21 s.", "Together these used 15 vCPU-minutes."]}}